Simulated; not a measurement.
{"title": "Ru dissolved in Ta₂AlC", "series": ["Guests in Ta₂AlC, between the sites", "Guests in Ta₂AlC, on the Al site", "Guests in Ta₂AlC, on the C site", "Guests in Ta₂AlC, on the Ta site", "Ru in conducting carbides, between the sites", "Ru in conducting carbides, on a metal's site", "Ru in conducting carbides, on a non-metal's site"], "method": "Plane-wave PAW DFT in our DFT code, in a neutral periodic cell of the ideal crystal, of fixed size, at 0 K, with no zero-point energy or spin–orbit coupling. The learned potential PET-OMat-S 1.0 proposed starting structures, and gives none of the values. r²SCAN relaxed them with quicker settings: a 2×2×2 k-mesh, a smearing of 0.2 eV, coarser grids, larger cores for a host's late metals, and plane waves that fade out around 390 eV. r²SCAN's energies are single points at those structures, on a 6×6×5 mesh (interpolated from a coarser one) with that cutoff at 450 eV and a search for lower electronic and magnetic states, and are extrapolated from a smearing of 0.1 eV to none. PBEsol, RPBE and optB86b-vdW gave single points on the coarse mesh, with spin only where r²SCAN has moments and with those structures stretched to each one's own lattice, and take r²SCAN's correction for the mesh. Tantalum has 13 valence electrons.", "definitions": "A solution energy is that of putting one guest atom in the crystal, and is positive where that costs energy. The guest comes from hexagonal close-packed Ru. A removed host atom joins its own pure element (body-centred cubic Ta; face-centred cubic Al; diamond), so energies for different sites aren't for one equilibrium. A relaxation volume is by how much the defect would swell the crystal at a fixed shape (which the bulk modulus also assumes), from the cell's pressure. The strain energy is roughly what that swelling would take off the solution energy, and hasn't been taken off.", "known_errors": "These solution energies haven't been checked against measurements. In tests, a final mesh 1.6 times as dense moved 9 solution energies by 0.03 eV on average (0.9% of their size, and 0.06 eV at most). Cells of twice the size moved 15 solution energies by 0.05 eV on average (1.4% of their size, and 0.19 eV at most). VASP in our DFT code's place moved 9 solution energies by 0.01 eV on average (0.3% of their size, and 0.03 eV at most).", "host": {"name": "Ta₂AlC", "structure": "layered MAX phase", "space_group": "P6_3/mmc (194)", "r²SCAN lattice constants, Å": [3.076, 3.076, 13.93], "r²SCAN bulk modulus, GPa": 205, "supercell": "128 sites, at least 12.3 Å from their images", "formation energy, eV per atom": {"r²SCAN": -0.62, "PBEsol": -0.58, "RPBE": -0.56, "optB86b-vdW": -0.57}}, "sites": {"on the Ta site": {"solution energy, eV": {"against pure Ta": {"r²SCAN": 1.61, "PBEsol": 1.59, "RPBE": 1.48, "optB86b-vdW": 1.55}}, "agreement": "r²SCAN, PBEsol, RPBE and optB86b-vdW put it from 1.48 to 1.61 eV, a spread of 8% of r²SCAN's value.", "in r²SCAN": {"guest's nearest atoms' distances, Å": {"C": [2.19, 2.21, 2.21], "Al": [2.71, 2.71, 2.73]}, "guest's moment, μB": 0.0, "relaxation volume, Å³": -3.2, "those distances in the perfect crystal, Å": {"C": [2.18, 2.18, 2.18]}, "guest's distance from the site, Å": 0.07, "largest move of a host atom, Å": 0.1, "strain energy of the fixed cell, eV": 0.0, "atoms around the guest (x y z from it, Å)": "C 0.00 -1.76 -1.31; C -1.54 0.91 -1.30; C 1.54 0.91 -1.30; Al -1.46 -0.82 2.13; Al 1.46 -0.82 2.13; Al 0.00 1.70 2.13; Ta -1.52 -2.63 -0.08; Ta 1.53 -2.63 -0.08; Ta -3.05 0.01 -0.08; Ta 3.05 0.01 -0.08; Ta 1.53 2.65 -0.08; Ta -1.53 2.65 -0.08; Ta -1.52 -0.85 -2.56; Ta 1.52 -0.85 -2.56; Ta 0.00 1.78 -2.56"}}, "on the Al site": {"solution energy, eV": {"against pure Al": {"r²SCAN": 0.97, "PBEsol": 1.01, "RPBE": 0.79, "optB86b-vdW": 0.96}}, "agreement": "r²SCAN, PBEsol, RPBE and optB86b-vdW put it from 0.79 to 1.01 eV, a spread of 23% of r²SCAN's value.", "in r²SCAN": {"guest's nearest atoms' distances, Å": {"Ta": [2.84, 2.84, 2.84, 2.84, 2.91, 2.91], "Al": [2.89, 2.89, 2.96, 2.96, 3.0, 3.0]}, "guest's moment, μB": 0.5, "relaxation volume, Å³": 1.2, "those distances in the perfect crystal, Å": {"Ta": [2.85, 2.85, 2.85, 2.85, 2.85, 2.85], "Al": [3.08, 3.08, 3.08, 3.08, 3.08, 3.08]}, "guest's distance from the site, Å": 0.07, "largest move of a host atom, Å": 0.13, "strain energy of the fixed cell, eV": 0.0, "atoms around the guest (x y z from it, Å)": "Ta -1.52 0.81 -2.26; Ta 1.52 0.81 -2.26; Ta -1.52 0.81 2.26; Ta 1.52 0.81 2.26; Al -1.46 2.49 0.00; Al 1.46 2.49 0.00; Ta 0.00 -1.83 -2.26; Ta 0.00 -1.83 2.26; Al -2.95 -0.08 0.00; Al 2.95 -0.08 0.00; Al -1.48 -2.61 0.00; Al 1.48 -2.61 0.00"}}, "on the C site": {"solution energy, eV": {"against pure C": {"r²SCAN": 7.2, "PBEsol": 7.2, "RPBE": 6.83, "optB86b-vdW": 7.05}}, "agreement": "r²SCAN, PBEsol, RPBE and optB86b-vdW put it from 6.83 to 7.20 eV, a spread of 5% of r²SCAN's value.", "in r²SCAN": {"guest's nearest atoms' distances, Å": {"C": [2.3, 2.3], "Ta": [2.32, 2.36, 2.36, 2.66, 2.66, 2.81, 2.92]}, "guest's Bader charge, e": -1.05, "guest's Bader volume, Å³": 16.3, "guest's moment, μB": 0.0, "relaxation volume, Å³": 16.0, "those distances in the perfect crystal, Å": {"Ta": [2.18, 2.18, 2.18, 2.18, 2.18, 2.18]}, "guest's distance from the site, Å": 0.83, "largest move of a host atom, Å": 0.73, "strain energy of the fixed cell, eV": 0.09, "atoms around the guest (x y z from it, Å)": "C 1.50 -1.74 -0.07; C -1.50 -1.74 -0.07; Ta 0.00 -1.27 -1.94; Ta -1.83 -0.04 1.49; Ta 1.83 -0.04 1.49; Ta -1.57 1.74 -1.28; Ta 1.57 1.74 -1.28; Ta 0.00 2.52 1.24; Ta 0.00 -2.65 1.21; C 3.12 0.85 -0.01; C -3.12 0.85 -0.01; Ta 3.07 -0.92 -1.26; Ta -3.07 -0.92 -1.26"}}, "added, as an interstitial": {"solution energy, eV": {"r²SCAN": 1.33, "PBEsol": 1.48, "RPBE": 1.36, "optB86b-vdW": 1.39}, "agreement": "r²SCAN, PBEsol, RPBE and optB86b-vdW put it from 1.33 to 1.48 eV, a spread of 11% of r²SCAN's value.", "in r²SCAN": {"form": "The guest lies off the sites, 1.01 Å from the nearest. Empty or shared site: Al (1.0 Å from the guest). An atom of Al lies off the sites, 2.3 Å from the guest.", "guest's nearest atoms' distances, Å": {"Al": [2.3, 2.41, 2.53, 2.86], "Ta": [2.63, 2.63, 2.87, 2.87]}, "guest's moment, μB": 0.0, "relaxation volume, Å³": 12.1, "atoms around the guest (x y z from it, Å)": "Al 1.49 -1.76 0.00; Al -1.51 1.87 0.00; Al 1.81 1.76 0.00; Ta -1.34 -0.07 2.26; Ta -1.34 -0.07 -2.26; Al -2.68 -0.99 0.00; Ta 1.78 -0.09 -2.24; Ta 1.78 -0.09 2.24; Ta 0.21 2.53 2.20; Ta 0.21 2.53 -2.20", "strain energy of the fixed cell, eV": 0.05}}}, "run_times": ["r²SCAN relaxation of the perfect supercell, in our DFT code (128 atoms): 80 s on 16 vCPUs (AMD EPYC).", "r²SCAN single points at the full cutoff, on the fine mesh with a search for lower electronic states, and on the coarse mesh, in our DFT code, 8 runs (128 to 129 atoms): 339 to 698 s each on 32 vCPUs (AMD EPYC, Intel Xeon).", "single points in PBEsol, RPBE, optB86b-vdW, in our DFT code, 5 runs (128 to 129 atoms): 121 to 968 s each on 8 vCPUs (AMD EPYC).", "relaxations of a reference crystal or molecule in each functional, in our DFT code, 10 runs (1 to 8 atoms): 5 to 43 s each on 8 vCPUs (AMD EPYC).", "a search for single sites' forms with the learned potential PET-OMat-S 1.0, which only proposes structures, 3 runs (128 atoms): 69 to 261 s each on 4 vCPUs (AMD EPYC).", "r²SCAN relaxations of one site, in our DFT code, 3 runs (128 atoms): 268 to 655 s each on 8 vCPUs (AMD EPYC).", "a search for forms and paths with the learned potential PET-OMat-S 1.0, which only proposes structures (129 atoms): 1,981 s on 8 vCPUs (AMD EPYC).", "a stretch of the search for the lowest path, which is many r²SCAN relaxations and elastic bands, in our DFT code, 7 runs (129 atoms): 1,075 to 4,803 s each on 16 vCPUs (AMD EPYC, Intel Xeon).", "single points in HSE06, in our DFT code (129 atoms): 46 s on one H200."]}